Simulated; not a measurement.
{"formula": "Cm2B4O9", "space_group": "P-1", "property": "orbital make-up of the electronic states", "method": {"name": "r²SCAN, with Löwdin's projections of the states", "program": "our DFT code", "known_error": "In our tests on 61 crystals, our DFT code and VASP agreed within 0.05 eV on a centre and 1 point on a share nine times in ten, but another choice of orbitals often changes a share by 10 to 60% of itself, and typically moves a centre by 0.1 eV, or by 0.3 for an early metal's d and 0.7 for a metal's p."}, "notes": ["Our DFT code projects the states on free atoms' orbitals, made orthogonal by Löwdin's method, and our own script averages over energy, so counts and shares are approximate.", "A shell's centre is the mean energy of the middle 80% of its filled states, over all its element's atoms, and its marks are the means around their 10% and 90% points. Its count includes its share of the bonds, so a formally empty shell has one too.", "What a shell has below the lowest energy that is counted, as in the 2s bands of N, O and F, is left out, so its count can be short.", "Energies are from the valence-band top, and states are counted down to −12 eV. A shell may have gaps between its marks, so its centre is a mean and needn't be a level. Weight in a distant band can pull a mark far out, and the centre too.", "In reality the 5f states of Cm are much changed by spin–orbit coupling and by correlation, which are left out, so their figures are only a rough guide.", "The shares of the highest filled and the lowest empty state are means over any states that are degenerate with them. Those within 0.3 eV can differ, since a flatter band nearby can outweigh that state.", "The rest of the states lies in shells that aren't named, such as most elements' outer s, or in no orbital, as between the atoms. Most metals' empty p shells aren't projected on, so their neighbours' counts and shares take in part of that weight.", "The d shell of Cm is wide enough to take in part of the neighbours' states, so its weight in the filled states can be too high.", "The remaining notes are on the crystal's structure and ground state.", "Nearly all the compounds of Cm from which the hull is built are copies of like elements' compounds, so a missing competing phase is likelier than usual.", "The gap in r²SCAN is typically 20 to 30% too narrow, by our tests.", "With spin–orbit coupling a gap in r²SCAN is usually too narrow, so it needn't be nearer the real one than the gap without.", "r²SCAN can choose the wrong magnetic order, or give one to a crystal that really has none."], "structure": {"cell": {"a": 6.265, "b": 6.579, "c": 7.597, "alpha": 101.99, "beta": 96.92, "gamma": 102.57}, "sites": [["Cm", "2i", 0.046, 0.0921, 0.2835], ["Cm", "2i", 0.386, 0.6777, 0.3573], ["B", "2i", 0.1273, 0.3573, 0.6549], ["B", "2i", 0.162, 0.6749, 0.9249], ["B", "2i", 0.2273, 0.3348, 0.9808], ["B", "2i", 0.4946, 0.1518, 0.1856], ["O", "2i", 0.0057, 0.7801, 0.0158], ["O", "2i", 0.0442, 0.5346, 0.7494], ["O", "2i", 0.0733, 0.8133, 0.4389], ["O", "2i", 0.2597, 0.2657, 0.7928], ["O", "2i", 0.2714, 0.5658, 0.0367], ["O", "2i", 0.277, 0.4061, 0.5277], ["O", "2i", 0.315, 0.8585, 0.8824], ["O", "2i", 0.3587, 0.2802, 0.1362], ["O", "2i", 0.4361, 0.0519, 0.3198]], "relaxed_in": "r²SCAN", "starting_structure": "a guess, made by putting other elements into another crystal's structure, with its cell estimated from like compounds, by learned potentials and a fit to DFT's volumes"}, "values": {"filled_shells": {"Cm 6d": {"electrons_per_atom": 1.1, "centre_eV": -3.5, "lower_mark_eV": -6.4, "upper_mark_eV": -1.3}, "Cm 5f": {"electrons_per_atom": 7.1, "centre_eV": -0.87, "lower_mark_eV": -2.1, "upper_mark_eV": -0.3}, "B 2p": {"electrons_per_atom": 1.0, "centre_eV": -5.98, "lower_mark_eV": -8.4, "upper_mark_eV": -3.4}, "O 2p": {"electrons_per_atom": 4.9, "centre_eV": -3.61, "lower_mark_eV": -7.6, "upper_mark_eV": -1.2}}, "shares_within_0.3_eV_of_the_valence_band_top_percent": {"Cm 5f": 59, "O 2p": 37, "Cm 6d": 2, "the rest": 1}, "shares_within_0.3_eV_of_the_conduction_band_bottom_percent": {"Cm 5f": 96, "Cm 6d": 2, "O 2p": 1, "the rest": 1}, "shares_of_the_highest_filled_state_percent": {"Cm 5f": 55, "O 2p": 41, "Cm 6d": 3, "the rest": 1}, "shares_of_the_lowest_empty_state_percent": {"Cm 5f": 96, "Cm 6d": 2, "O 2p": 1, "the rest": 1}}, "ground_state": {"method": "r²SCAN", "program": "our DFT code", "energy_above_hull_meV_per_atom": 2, "magnetic_order": "antiferromagnetic"}, "run_times": {"this_property": ["Our DFT code, r²SCAN single point with density of states (30 atoms, 4×4×4 k-mesh, 648-point k-mesh for the density of states, spin-polarised): 13 min on 16 vCPUs (Intel Xeon)."]}}